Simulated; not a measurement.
{"series": "Sb clusters on monolayer 1T-SnS₂", "what_changes": "the number of atoms", "about": "These values are gathered from the members' own records, and the series may have further members that aren't given here. A pair of members is compared in the methods that have both. The methods disagree on it if two put it in opposite orders, each by more than any stated margin, and it's otherwise too close to tell if one is within that margin. Signs are counted likewise. A percentage is null where the mean size is within the margin. Agreement between methods doesn't show that they're right.", "quantities": [{"quantity": "heaped less flat, for the whole cluster (positive if flat is lower), in eV", "methods_and_checks": ["Slab DFT in our DFT code, on the lowest flat and heaped clusters that a search with learned potentials and DFT found. Each semilocal method relaxed those, and any hybrid's or VASP's values are single points. A positive binding is a gain. One that breaks or much stretches a bond of the slab counts as reacted, and is used only where no other was found, or where most clusters react. A cluster is heaped if an atom sits on top of others, or stands over 1.2 Å above one and clearly further from the slab, so an upright one counts. Any other is called flat, and can be tilted, puckered or even three-dimensional. Either may be a saddle. This method missed our own marks against measurements. In r²SCAN+rVV10, dimers' binding on metals had a median error of 47% (0.09 eV; always guessing the measured median gives 34%), too strong in 6 of 14, with the right sign in 10 of 11 changes over 0.1 eV. Lone atoms' binding, nearly all on metals, had a median error of 26% (0.53 eV; always guessing the measured median gives 15%), too strong in 21 of 26, with the right sign in 48 of 62 changes over 0.1 eV. Whether the flat cluster of six is the lower gave the observed wetting in 50 of 59 pairs, and wrongly said 'wets' in 9 and 'does not wet' in 0, while guessing that metals alone are wetted gets 50. No nitride, silica or passivated face was among these. The search can miss a form's lowest cluster, and the slab, its mesh or a sheet's cell can be too small. A search of twice the effort from another seed, on 25 random pairs whose surface mostly stays intact, ended over 0.1 eV lower for 8 of 129 structures and as much higher for 1 (by at most 1.2 eV, or 11% of that one's binding against free atoms). It found 6 forms that the first hadn't, and missed 3. With a denser mesh (and a metal one layer thicker) or a wider sheet, the binding per atom of 12 clusters of four against free atoms moved by at most 0.09 eV (2%). Heaped less flat moved by at most 0.11 eV (10% of its mean size), but for one case whose new search missed the lowest heap, by 2.0 eV."], "members": [{"member": "2 atoms", "r²SCAN+rVV10": 0.01, "PBEsol": 0.43, "rev-vdW-DF2": 0.34, "HSE06+D3(BJ)": 0.1}, {"member": "3 atoms", "r²SCAN+rVV10": 1.01, "PBEsol": 1.01, "rev-vdW-DF2": 0.93}, {"member": "4 atoms", "note": "Its flat form's atoms differ in height by 1.1 Å, so that form isn't a level layer.", "r²SCAN+rVV10": -1.6, "HSE06+D3(BJ)": -1.57}, {"member": "5 atoms", "r²SCAN+rVV10": -1.4, "rev-vdW-DF2": -1.39}, {"member": "6 atoms", "note": "Its flat form's atoms differ in height by 1.1 Å, so that form isn't a level layer.", "r²SCAN+rVV10": -1.93, "HSE06+D3(BJ)": -1.91}], "agreement": {"margin": 0.05, "all methods": {"on_each_member's_sign": {"agree": 4, "disagree": 0, "too_close_to_tell": 1}, "on_each_pair's_order": {"agree": 6, "disagree": 0}}, "rev-vdW-DF2 against r²SCAN+rVV10": {"on_each_member's_sign": {"agree": 2, "disagree": 0, "too_close_to_tell": 1}, "on_each_pair's_order": {"agree": 3, "disagree": 0}, "mean_difference": 0.0867, "mean_absolute_difference_as_percent_of_the_mean_size": 17.4, "mean_absolute_difference_in_changes_between_members_as_percent_of_their_mean_size": 17.0}, "HSE06+D3(BJ) against r²SCAN+rVV10": {"on_each_member's_sign": {"agree": 2, "disagree": 0, "too_close_to_tell": 1}, "on_each_pair's_order": {"agree": 3, "disagree": 0}, "mean_difference": 0.0467, "mean_absolute_difference_as_percent_of_the_mean_size": 4.0, "mean_absolute_difference_in_changes_between_members_as_percent_of_their_mean_size": 3.6}, "PBEsol against r²SCAN+rVV10": {"on_each_member's_sign": {"agree": 1, "disagree": 0, "too_close_to_tell": 1}, "on_each_pair's_order": {"agree": 1, "disagree": 0}, "mean_difference": 0.21, "mean_absolute_difference_as_percent_of_the_mean_size": 41.2, "mean_absolute_difference_in_changes_between_members_as_percent_of_their_mean_size": 42.0}}}, {"quantity": "binding of the last atom, against a lone adatom, in eV", "methods_and_checks": ["Slab DFT in our DFT code, on the lowest flat and heaped clusters that a search with learned potentials and DFT found. Each semilocal method relaxed those, and any hybrid's or VASP's values are single points. A positive binding is a gain. One that breaks or much stretches a bond of the slab counts as reacted, and is used only where no other was found, or where most clusters react. A cluster is heaped if an atom sits on top of others, or stands over 1.2 Å above one and clearly further from the slab, so an upright one counts. Any other is called flat, and can be tilted, puckered or even three-dimensional. Either may be a saddle. This method missed our own marks against measurements. In r²SCAN+rVV10, dimers' binding on metals had a median error of 47% (0.09 eV; always guessing the measured median gives 34%), too strong in 6 of 14, with the right sign in 10 of 11 changes over 0.1 eV. Lone atoms' binding, nearly all on metals, had a median error of 26% (0.53 eV; always guessing the measured median gives 15%), too strong in 21 of 26, with the right sign in 48 of 62 changes over 0.1 eV. Whether the flat cluster of six is the lower gave the observed wetting in 50 of 59 pairs, and wrongly said 'wets' in 9 and 'does not wet' in 0, while guessing that metals alone are wetted gets 50. No nitride, silica or passivated face was among these. The search can miss a form's lowest cluster, and the slab, its mesh or a sheet's cell can be too small. A search of twice the effort from another seed, on 25 random pairs whose surface mostly stays intact, ended over 0.1 eV lower for 8 of 129 structures and as much higher for 1 (by at most 1.2 eV, or 11% of that one's binding against free atoms). It found 6 forms that the first hadn't, and missed 3. With a denser mesh (and a metal one layer thicker) or a wider sheet, the binding per atom of 12 clusters of four against free atoms moved by at most 0.09 eV (2%). Heaped less flat moved by at most 0.11 eV (10% of its mean size), but for one case whose new search missed the lowest heap, by 2.0 eV."], "members": [{"member": "2 atoms", "r²SCAN+rVV10": 1.47, "PBEsol": 1.01, "rev-vdW-DF2": 0.91, "HSE06+D3(BJ)": 1.61}, {"member": "3 atoms", "r²SCAN+rVV10": 2.38, "PBEsol": 1.74, "rev-vdW-DF2": 1.74}, {"member": "4 atoms", "note": "Its flat form's atoms differ in height by 1.1 Å, so that form isn't a level layer.", "r²SCAN+rVV10": 2.51, "PBEsol": 1.78, "rev-vdW-DF2": 1.56}, {"member": "5 atoms", "r²SCAN+rVV10": 1.36, "PBEsol": 1.13, "rev-vdW-DF2": 1.09}, {"member": "6 atoms", "note": "Its flat form's atoms differ in height by 1.1 Å, so that form isn't a level layer.", "r²SCAN+rVV10": 1.6, "PBEsol": 1.23, "rev-vdW-DF2": 0.89}], "agreement": {"margin": 0.05, "all methods": {"on_each_member's_sign": {"agree": 5, "disagree": 0}, "on_each_pair's_order": {"agree": 6, "disagree": 3, "too_close_to_tell": 1}}, "PBEsol against r²SCAN+rVV10": {"on_each_member's_sign": {"agree": 5, "disagree": 0}, "on_each_pair's_order": {"agree": 8, "disagree": 1, "too_close_to_tell": 1}, "mean_difference": -0.486, "mean_absolute_difference_as_percent_of_the_mean_size": 26.1, "mean_absolute_difference_in_changes_between_members_as_percent_of_their_mean_size": 39.6}, "rev-vdW-DF2 against r²SCAN+rVV10": {"on_each_member's_sign": {"agree": 5, "disagree": 0}, "on_each_pair's_order": {"agree": 6, "disagree": 3, "too_close_to_tell": 1}, "mean_difference": -0.626, "mean_absolute_difference_as_percent_of_the_mean_size": 33.6, "mean_absolute_difference_in_changes_between_members_as_percent_of_their_mean_size": 47.0}}}]}